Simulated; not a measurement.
{"formula": "FrAgF5", "space_group": "Immm", "property": "relaxed structure and formation energy", "method": {"name": "r²SCAN", "program": "dft", "known_error": "On oxides and halides in our tests, it missed measured formation enthalpies by 0.07 eV per atom and volumes by 1% on average."}, "notes": ["The values with spin–orbit coupling rest on a further run, with no atom moved and the spins started along c. All the others leave it out.", "The hull is built from a list of measured and predicted phases of these elements, in the same method. Most of those were relaxed by a learned potential and then loosely by DFT, which in a few left the potential's cell as it was.", "A label such as F1 counts that element's sites, in the structure's order.", "The formation energy is relative to bcc Fr (a calculated form, as the solid has never been made), fcc Ag and F₂ molecules.", "Nearly all the compounds of Fr from which the hull is built are copies of like elements' compounds, so a missing competing phase is likelier than usual.", "Francium has no stable isotope, so this crystal is radioactive.", "Its gap is called direct or indirect in the zone of the magnetic cell, which is twice as large as the crystal's primitive cell and folds its bands.", "r²SCAN can choose the wrong magnetic order, or give one to a crystal that really has none."], "caution": "Some of these results are doubtful; see the notes after them.", "structure": {"cell": {"a": 4.214, "b": 7.031, "c": 8.777}, "sites": [["Fr", "2a", 0, 0, 0], ["Ag", "2c", 0.5, 0.5, 0], ["F", "2d", 0.5, 0, 0.5], ["F", "8l", 0, 0.1947, 0.3485]], "relaxed_in": "r²SCAN", "before_relaxation": {"source": "a guess, made by putting other elements into another crystal's structure, with its cell estimated from like compounds, by learned potentials and a fit to DFT's volumes", "space_group": "C2/m", "cell": {"a": 10.964, "b": 4.305, "c": 6.734, "beta": 126.4}, "sites": [["Fr", "2a", 0, 0, 0], ["Ag", "2d", 0, 0.5, 0.5], ["F", "2c", 0, 0, 0.5], ["F", "4i", 0.3474, 0, 0.558], ["F", "4i", 0.349, 0, 0.1462]]}}, "values": {"formation_energy_eV_per_atom": -1.675, "energy_above_hull_meV_per_atom": 1, "band_gap_eV": 0.15, "gap_is_direct": false, "least_direct_gap_eV": 0.22, "density_g_per_cm3": 5.44, "volume_Å3_per_atom": 18.58, "magnetic_order": "antiferromagnetic", "kind_of_order_is_decided_in_this_method": true, "net_moment_μB_per_formula_unit": 0.0, "formation_energy_with_spin_orbit_eV_per_atom": -1.679, "band_gap_with_spin_orbit_eV": 0.13, "dimensions_of_bonding": 3, "is_polar": false, "nearest_neighbours_Å": {"Ag–F": 1.91, "Fr–F": 3.29}, "neighbours": {"Fr": "14 F (8 at 3.29, 4 at 3.35 and 2 at 3.52 Å)", "Ag": "6 F (4 at 1.91 and 2 at 2.11 Å) [AgF₆ octahedron, uneven bonds]", "F1": "2 Ag at 2.11 Å (180° apart) and 2 Fr at 3.52 Å", "F2": "1 Ag at 1.91 Å and 3 Fr (2 at 3.29 and 1 at 3.35 Å)"}, "lowest_mixture_of_other_formulas": [{"formula": "FrAgF6", "space_group": "R-3m", "share_of_atoms": 0.571, "formation_energy_eV_per_atom": -1.508, "structure_is_by_analogy": true}, {"formula": "FrAgF4", "space_group": "C2/c", "share_of_atoms": 0.429, "formation_energy_eV_per_atom": -1.901, "structure_is_by_analogy": true}], "energy_above_that_mixture_meV_per_atom": 1}, "notes_on_the_results": {"notes": ["DFT reaches this structure both by itself and after a learned potential has taken the relaxation's first steps. No distortion of lower symmetry was looked for, except any that an order of spins or orbitals brings, so the crystal may be unstable against one.", "The crystal's relaxation began in space group C2/m with 7 atoms in the primitive cell, and ended within 0.03 Å of the higher symmetry of space group Immm.", "Through its 6 F, Ag shares corners with 2 Ag (Ag–F–Ag 180°). That count leaves out Fr.", "No other structure of this formula was found to lie lower.", "Spin–orbit coupling changes the gap by at most a third, and on average narrows the direct gaps by under a third of the least one, so the bands are taken not to be inverted by it.", "In r²SCAN, a gap as narrow as this crystal's is often half the real one, or less."]}, "run_times": {"relaxation_and_ground_state": ["The learned potential PET-MAD, first guess at the structure, which DFT may not use (7 atoms): 11 s on 4 vCPUs (AMD EPYC).", "r²SCAN single point, 6 runs (7 atoms): from 16 s (240 k-points, light settings) to 46 s (240 k-points, spin-polarised, light settings) on 4 vCPUs (Intel Xeon), summing to 2.4 min.", "r²SCAN single point, 6 runs (14 atoms, spin-polarised): from 15 s (120 k-points, light settings) to 2.9 min (180 k-points) on 16 vCPUs, summing to 5.4 min.", "r²SCAN relaxation, 8 runs: from 29 s (7 atoms, 672 k-points, 2 steps) to 9.0 min (14 atoms, 84 k-points, spin-polarised, 10 steps) on 16 vCPUs, summing to 25 min.", "r²SCAN relaxation (7 atoms, 120 k-points, 5 steps): 41 s on 4 vCPUs (Intel Xeon).", "r²SCAN relaxation (14 atoms, 180 k-points, spin-polarised, 2 steps): 97 s on 32 vCPUs (Intel Xeon).", "r²SCAN single point with band energies, 4 runs (14 atoms, spin-polarised): from 13 s (48 k-points, bands at 13 k-points) to 2.4 min (360 k-points, bands at 342 k-points) on 16 vCPUs (Intel Xeon), summing to 5.3 min.", "r²SCAN+SOC single point with band energies, 2 runs (14 atoms, 48 k-points): 2.7 min (bands at 13 k-points) and 8.8 min (with a search for the band edges over many further k-points) on 16 vCPUs (Intel Xeon).", "Together these used 14 vCPU-hours."]}}